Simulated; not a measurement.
{"material": "Pm-3m ScPd₃(100) on I-42m Cu₂CdGeTe₄(001)", "family": "metals on semiconductors and insulators", "design": {"substrate": "Cu2CdGeTe4", "film": "ScPd3", "fit": 1}, "method": "One abrupt interface between two stoichiometric slabs in vacuum, at 0 K, with the film strained to the substrate. Indices are on the axes of each space group's standard setting. Each crystal was relaxed beforehand in r²SCAN+rVV10 in VASP. The learned potential PET-MAD ranked its faces and endings, and with D3 chose the arrangement, and but for magnetic metals and some other magnets set the film's thinning and inner displacements and each slab's far face, which DFT holds as they are. r²SCAN+rVV10 in our DFT code (PAW, 480 eV, dipole correction) relaxed up to 6 Å on each side of the interface, and the same atoms of each slab alone, for up to three pairs of endings. The values are those of the pair with the highest work of separation less the cost of its two cuts, which is the potential's less what the bare slabs gain in DFT. Band edges are those of the unstrained bulk crystals in HSE06, plus any spin–orbit shift from r²SCAN in VASP, lined up by the atoms' potentials in each slab's middle, and followed to the interface along any field there.", "check_against_measurements": {"summary": "The barriers were compared with published measurements on 249 pairs, whatever face was measured and with a pair's two barriers related by its measured gap, and were 0.45 eV off for electrons and 0.53 for holes (root mean square), with the largest misses on wide gaps. Their differences between two substrates under one metal beat predicting none, though for electrons only narrowly without the gaps of over 5 eV, but those between two metals on one substrate didn't: they were 0.44 eV off against 0.38, though 70% of those measured at 0.2 eV or more had the right sign. The works were compared with those of 62 pairs, mostly from liquid drops on ceramics or glass and then raised by 28% (the median by which the solid metals' calculated surface energies exceed their liquids' measured surface tensions), and were 0.76 J/m² too high on average, most of all on nitrides, SiC and diamond, and their differences were worse than predicting none (1.04 against 0.54 J/m²). The dipole is unchecked. Where two metals' barriers were calculated to differ by 0.65 eV or more, the measured difference was typically a third of that, so a ranking of metals is the calculation's, and may not hold in real contacts. The 25 electron barriers that were calculated at 0.6 eV or less, with 1.5 eV or more for holes, were 0.5 eV too low on average. About a fifth of the library was added after this comparison: most of its magnets, ordered alloys and semimetals, every crystal of over 24 atoms, and those with Pr, Nd or a noble gas. Eleven electron barriers with those metals, seven of them Cr's, were then 0.77 eV off, or 0.43 without Cr on BN, which was 2.2 eV too low. Three more were stopped unfinished.", "properties": {"electron barrier": {"bar": "missed, with an error in a change of substrate of 0.63 eV, against a bar of 0.40 and 1.31 for predicting no change", "least_change_taken_as_resolved": "0.65 eV"}, "hole barrier": {"bar": "missed, with an error in a change of substrate of 0.80 eV, against a bar of 0.40 and 1.71 for predicting no change", "least_change_taken_as_resolved": "0.8 eV"}}, "failed": {"a barrier's change between two metals on one substrate": "an error of 0.44 eV, against a bar of 0.40 and 0.38 for predicting no change", "work of separation": "an error in a change of 1.04 J/m², against a bar of 0.45 and 0.54 for predicting no change"}}, "warnings": ["Spin–orbit coupling may close or invert Cu₂CdGeTe₄'s gap, which these edges don't allow for, so they may be out by a few tenths of an eV.", "Nothing tests how far the two crystals would react in time, or whether this interface could be grown. Other faces, endings or oxygen contents can give very different values."], "caution": "Some of these results are doubtful; see the notes after them.", "substrate": {"formula": "Cu2CdGeTe4", "space_group": "I-42m", "lattice_lengths_A": [6.153, 6.153, 11.938], "face": "(001)", "cells_in_the_ending": 1, "outer_planes_before_relaxing": "Cu, Te₂ at 1.3 Å, CdGe at 3.0 Å (the cut goes through a plane of Cu₂, and leaves it partly filled, with Cu)", "on_the_relaxed_bare_face": "each element's outermost atom lies at a depth of 0.0 Å for Cu, 0.0 Å for Te, 1.7 Å for Cd and 1.8 Å for Ge", "hse06_gap_eV": 0.53, "r2scan_rvv10_gap_without_spin_orbit_coupling_eV": 0.16, "spin_orbit_coupling_included": true, "bare_ionisation_energy_eV": 4.85, "bare_electron_affinity_eV": 4.33}, "film": {"formula": "ScPd3", "space_group": "Pm-3m", "lattice_lengths_A": [3.966, 3.966, 3.966], "face": "(100)", "cells_in_the_ending": 1, "outer_planes_before_relaxing": "ScPd, Pd₂ at 2.0 Å", "on_the_relaxed_bare_face": "each element's outermost atom lies at a depth of 0.0 Å for Pd and 0.1 Å for Sc", "note": "The lattice lengths are the unstrained crystal's, and the bare levels the strained film's.", "bare_work_function_eV": 4.24}, "fit": "5 cells of ScPd₃(100) on 2 of Cu₂CdGeTe₄(001), with [02-1] along [110], in 75.7 Å² and 124 atoms; the film is strained by −1.9% and −1.9% in the plane and +2.2% along its normal", "values": {"electron_barrier_eV": 0.45, "hole_barrier_eV": 0.08, "work_of_separation_J_per_m2": 1.9, "shortest_distance_across_A": 2.59, "interface_dipole_eV": -0.53}, "standard_errors": {"electron_barrier_eV": 0.2, "hole_barrier_eV": 0.2, "interface_dipole_eV": 0.2}, "definitions": {"electron_barrier_eV": "The substrate's conduction edge less the Fermi level.", "hole_barrier_eV": "The Fermi level less the substrate's valence edge.", "work_of_separation_J_per_m2": "The energy to part the interface into two relaxed slabs, with the film still strained.", "shortest_distance_across_A": "The shortest distance between an atom of the substrate and one of the film.", "interface_dipole_eV": "How far joining raises the film's levels against the substrate's, from where a common vacuum level puts them.", "standard_errors": "Rough allowances for tied endings, a field in a slab, charge in r²SCAN's bands or a semimetal's gap on the k-mesh. They aren't statistical, and leave out the method's own error."}, "search": ["the learned potential PET-MAD, with D3's dispersion, relaxed 32 placings of 2 pairs of endings, and has a work of separation of 2.01 J/m² for this one", "Cu₂CdGeTe₄ ends, before relaxing and in one cell of its face, in Cu, Te₂ at 1.3 Å, CdGe at 3.0 Å (the cut goes through a plane of Cu₂, and leaves it partly filled, with Cu)", "ScPd₃ ends, before relaxing and in one cell of its face, in ScPd, Pd₂ at 2.0 Å"], "other_endings": ["in the same DFT with ScPd₃ ending in Pd₂, ScPd at 2.0 Å, which ranks 0.10 J/m² behind: electron barrier 0.42 eV, hole barrier 0.11 eV, dipole +0.03 eV and work of separation 1.80 J/m², with a bare work function of 4.77 eV for ScPd₃ and Pd–Cu nearest across (its joined cell's furthest atom, of Te, moved 1.89 Å; less sure, for charge in r²SCAN's own bands, a rearranged joined cell and a rearranged bare slab)"], "bonding": "shortest distance across 2.59 Å (Pd–Te, the film's atom first); contacts within 1.17 times their covalent radii and 0.7 Å of both atoms' shortest: Pd–Te 7.9 per nm² at 2.59–2.88 Å, Pd–Cu 5.3 per nm² at 2.69–2.75 Å, Sc–Cu 5.3 per nm² at 2.81–2.93 Å, Sc–Te 7.9 per nm² at 2.87–3.14 Å", "structure": {"cell_A": [[6.153, 6.153, 0.0], [-6.153, 6.153, 0.0], [0.0, 0.0, 48.0]], "symbols": "Cu Te Te Cd Ge Te Te Cu Cu Te Te Cd Ge Te Te Cu Cu Te Te Cd Ge Te Te Cu Cu Te Te Cd Ge Te Te Cu Cu Te Te Cd Ge Te Te Cu Cu Te Te Cd Ge Te Te Cu Cu Te Te Cd Ge Te Te Cu Cu Te Te Cd Ge Te Te Cu Pd Pd Sc Pd Pd Pd Sc Pd Pd Pd Sc Pd Pd Pd Sc Pd Pd Pd Sc Pd Pd Pd Sc Pd Pd Pd Sc Pd Pd Pd Sc Pd Pd Pd Sc Pd Pd Pd Sc Pd Pd Pd Sc Pd Pd Pd Sc Pd Pd Pd Sc Pd Pd Pd Sc Pd Pd Pd Sc Pd", "substrate_atoms": 64, "positions_from_the_learned_potential_A": [[-3.07, 6.18, 7.26], [1.26, 4.59, 7.31], [-1.23, 7.74, 7.31], [-3.08, 9.22, 8.88], [6.15, 6.15, 9.0], [4.67, 4.69, 10.6], [-4.68, 7.61, 10.61], [0.0, 3.08, 11.94], [-3.08, 6.15, 11.94], [-1.63, 7.78, 13.28], [1.63, 4.53, 13.28], [0.0, 0.0, 14.92], [3.08, 3.08, 14.92], [1.63, 1.63, 16.57], [4.53, 4.53, 16.57], [-3.08, 6.15, 17.91], [0.0, 3.08, 17.91], [1.45, 4.7, 19.25], [-1.45, 7.6, 19.25], [3.08, 3.08, 20.89], [0.0, 0.0, 20.89], [4.7, 4.7, 22.54], [1.45, 1.45, 22.54], [0.0, 3.08, 23.88], [-3.08, 6.15, 23.88], [-1.69, 7.82, 25.15], [1.7, 4.5, 25.31], [6.06, 6.1, 26.69], [-2.87, 9.28, 27.06], [1.02, 2.08, 28.28], [3.76, 6.17, 28.69], [-1.25, 9.96, 28.72], [3.08, 6.18, 7.26], [1.26, 10.75, 7.31], [-1.23, 1.58, 7.31], [3.07, 9.22, 8.88], [-0.0, 6.15, 9.0], [-1.48, 4.69, 10.6], [1.47, 7.61, 10.61], [0.0, 9.23, 11.94], [3.08, 6.15, 11.94], [-1.63, 1.63, 13.28], [-4.53, 4.53, 13.28], [0.0, 6.15, 14.92], [-3.08, 3.08, 14.92], [1.63, 7.78, 16.57], [-1.63, 4.53, 16.57], [3.08, 6.15, 17.91], [0.0, 9.23, 17.91], [-4.7, 4.7, 19.25], [-1.45, 1.45, 19.25], [-3.08, 3.08, 20.89], [0.0, 6.15, 20.89], [-1.45, 4.7, 22.54], [1.45, 7.6, 22.54], [0.0, 9.23, 23.88], [3.08, 6.15, 23.88], [4.44, 7.82, 25.15], [-4.45, 4.52, 25.26], [0.05, 6.23, 26.75], [-2.85, 3.21, 27.04], [0.93, 8.57, 28.29], [-2.19, 6.07, 28.66], [-1.14, 3.62, 28.75], [2.45, 2.53, 40.74], [-0.01, 1.3, 40.74], [0.61, 3.15, 38.83], [-4.31, 6.84, 38.76], [2.45, 2.53, 36.76], [-0.01, 1.3, 36.76], [0.61, 3.15, 34.79], [-4.31, 6.85, 34.75], [2.48, 2.54, 32.72], [0.01, 1.31, 32.75], [0.65, 3.18, 30.9], [-4.31, 6.86, 30.6], [-0.01, 7.46, 40.74], [-2.47, 6.22, 40.74], [-1.85, 8.07, 38.83], [-0.62, 5.61, 38.76], [-0.01, 7.46, 36.76], [-2.47, 6.22, 36.76], [-1.85, 8.06, 34.8], [-0.63, 5.6, 34.73], [-0.03, 7.45, 32.73], [-2.48, 6.22, 32.7], [-1.85, 8.07, 30.82], [-0.6, 5.53, 30.73], [-4.93, 5.0, 40.74], [-1.24, 9.92, 40.74], [5.53, 5.61, 38.83], [0.61, 9.3, 38.76], [-4.93, 4.99, 36.76], [-1.24, 9.92, 36.76], [5.53, 5.61, 34.8], [0.62, 9.3, 34.75], [-4.9, 5.0, 32.73], [-1.23, 9.93, 32.78], [5.6, 5.66, 30.89], [0.51, 9.37, 30.75], [-1.24, 3.76, 40.74], [2.45, 8.69, 40.74], [-3.08, 4.38, 38.83], [-1.85, 1.92, 38.76], [-1.24, 3.76, 36.76], [2.45, 8.69, 36.76], [-3.08, 4.38, 34.79], [-1.86, 1.92, 34.75], [-1.27, 3.74, 32.73], [2.43, 8.66, 32.72], [-3.12, 4.28, 30.78], [-1.85, 1.91, 30.69], [3.68, 6.23, 40.74], [1.22, 4.99, 40.74], [1.84, 6.84, 38.83], [3.07, 4.38, 38.76], [3.68, 6.22, 36.76], [1.22, 4.99, 36.76], [1.84, 6.84, 34.8], [3.06, 4.38, 34.75], [3.68, 6.24, 32.75], [1.24, 5.02, 32.72], [1.75, 6.87, 30.73], [3.14, 4.39, 30.71]], "relaxed_positions_A": [[-3.07, 6.18, 7.26], [1.26, 4.59, 7.31], [-1.23, 7.74, 7.31], [-3.08, 9.22, 8.88], [6.15, 6.15, 9.0], [4.67, 4.69, 10.6], [-4.68, 7.61, 10.61], [0.0, 3.08, 11.94], [-3.08, 6.15, 11.94], [-1.63, 7.78, 13.28], [1.63, 4.53, 13.28], [0.0, 0.0, 14.92], [3.08, 3.08, 14.92], [1.63, 1.63, 16.57], [4.53, 4.53, 16.57], [-3.08, 6.15, 17.91], [0.0, 3.08, 17.91], [1.45, 4.7, 19.25], [-1.45, 7.6, 19.25], [3.08, 3.08, 20.89], [0.0, 0.0, 20.89], [4.7, 4.7, 22.54], [1.45, 1.45, 22.54], [0.0, 3.08, 23.88], [-3.08, 6.15, 23.88], [-1.69, 7.81, 25.15], [1.71, 4.49, 25.31], [6.06, 6.06, 26.66], [-2.86, 9.26, 27.08], [0.99, 2.07, 28.3], [3.74, 6.15, 28.72], [-1.23, 10.0, 28.74], [3.08, 6.18, 7.26], [1.26, 10.75, 7.31], [-1.23, 1.58, 7.31], [3.07, 9.22, 8.88], [-0.0, 6.15, 9.0], [-1.48, 4.69, 10.6], [1.47, 7.61, 10.61], [0.0, 9.23, 11.94], [3.08, 6.15, 11.94], [-1.63, 1.63, 13.28], [-4.53, 4.53, 13.28], [0.0, 6.15, 14.92], [-3.08, 3.08, 14.92], [1.63, 7.78, 16.57], [-1.63, 4.53, 16.57], [3.08, 6.15, 17.91], [0.0, 9.23, 17.91], [-4.7, 4.7, 19.25], [-1.45, 1.45, 19.25], [-3.08, 3.08, 20.89], [0.0, 6.15, 20.89], [-1.45, 4.7, 22.54], [1.45, 7.6, 22.54], [0.0, 9.23, 23.88], [3.08, 6.15, 23.88], [4.44, 7.82, 25.16], [-4.43, 4.51, 25.25], [0.02, 6.18, 26.72], [-2.84, 3.23, 27.06], [0.91, 8.57, 28.29], [-2.25, 6.1, 28.69], [-1.14, 3.67, 28.79], [2.45, 2.55, 40.76], [-0.01, 1.32, 40.76], [0.61, 3.16, 38.85], [-4.31, 6.86, 38.78], [2.45, 2.55, 36.78], [-0.01, 1.32, 36.78], [0.61, 3.17, 34.82], [-4.31, 6.86, 34.77], [2.49, 2.56, 32.73], [0.03, 1.32, 32.76], [0.65, 3.2, 30.91], [-4.28, 6.89, 30.58], [-0.01, 7.47, 40.76], [-2.47, 6.24, 40.76], [-1.85, 8.08, 38.85], [-0.62, 5.62, 38.78], [-0.01, 7.47, 36.78], [-2.47, 6.24, 36.78], [-1.85, 8.08, 34.82], [-0.63, 5.62, 34.76], [-0.03, 7.46, 32.73], [-2.49, 6.23, 32.72], [-1.84, 8.1, 30.86], [-0.63, 5.54, 30.74], [-4.93, 5.01, 40.76], [-1.24, 9.93, 40.76], [5.53, 5.62, 38.85], [0.61, 9.32, 38.78], [-4.93, 5.01, 36.78], [-1.24, 9.93, 36.78], [5.53, 5.62, 34.82], [0.61, 9.31, 34.77], [-4.9, 5.02, 32.75], [-1.22, 9.94, 32.79], [5.6, 5.67, 30.93], [0.54, 9.39, 30.73], [-1.24, 3.78, 40.76], [2.45, 8.7, 40.76], [-3.08, 4.39, 38.85], [-1.85, 1.93, 38.78], [-1.24, 3.78, 36.78], [2.45, 8.7, 36.78], [-3.08, 4.39, 34.82], [-1.85, 1.93, 34.77], [-1.26, 3.74, 32.75], [2.43, 8.68, 32.74], [-3.12, 4.3, 30.84], [-1.85, 1.91, 30.69], [3.68, 6.24, 40.76], [1.22, 5.01, 40.76], [1.84, 6.85, 38.85], [3.07, 4.39, 38.78], [3.68, 6.24, 36.78], [1.22, 5.01, 36.78], [1.83, 6.85, 34.82], [3.06, 4.39, 34.77], [3.68, 6.26, 32.76], [1.23, 5.03, 32.73], [1.75, 6.88, 30.8], [3.14, 4.41, 30.73]], "largest_force_eV_per_A": 0.008}, "notes_on_the_results": {"known_limit": "Against measurements of liquid metals on crystals with a gap, this method's works of separation did worse than predicting no change. They are those of ideal, clean faces, and can be many times the measured ones, above all on diamond, SiC and nitrides. Our DFT code often warns that a k-mesh, which is shifted off Γ, lacks the crystal's symmetry. For 107 bulk crystals with that warning, the HSE06 gaps were within 0.1 eV of VASP's. Its effect on the slabs is untested. ", "warnings": ["Cu₂CdGeTe₄'s bare levels, and so the dipole, are those of its partly filled plane, and may be far from a real surface's. So may the line-up, where the crystals hardly bond.", "The Fermi level has reached r²SCAN's own valence band, whose carriers hold it back, so the barriers are less sure. The edges are read just behind the relaxed atoms.", "The joined cell has rearranged, moving an atom of Cu in Cu₂CdGeTe₄ by 1.8 Å, and another search could end elsewhere.", "Alone, the slab of Cu₂CdGeTe₄ has rearranged, moving an atom of Cu by 1.3 Å. Its bare levels are that slab's, and the work is measured against it."]}, "run_times": ["structure search with the learned potential PET-MAD and D3 (124 atoms): 255 s on 16 vCPUs (AMD EPYC).", "r²SCAN+rVV10 potentials and edges of a bulk crystal in our DFT code (8 atoms): 7 s on 16 vCPUs (AMD EPYC).", "HSE06 band edges of a bulk crystal in our DFT code (8 atoms): 37 s on 16 vCPUs (AMD EPYC).", "r²SCAN+rVV10 relaxation of a slab in our DFT code, 5 runs (60 to 124 atoms): 24 to 341 s each on 16 vCPUs (AMD EPYC, Intel Xeon).", "r²SCAN+rVV10 single point of a slab in our DFT code, 5 runs (60 to 124 atoms): 21 to 392 s each on 16 vCPUs (AMD EPYC, Intel Xeon)."]}